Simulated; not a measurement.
{"series": "Interstitials diffusing along the Σ19 (331)[1-10] symmetric tilt boundary of Si (diamond)", "what_changes": "the moving element or its charge", "about": "These values are gathered from the members' own records, and the series may have further members that aren't given here. A pair of members is compared in the methods that have both. The methods disagree on it if two put it in opposite orders, each by more than any stated margin, and it's otherwise too close to tell if one is within that margin. Signs are counted likewise. A percentage is null where the mean size is within the margin. Agreement between methods doesn't show that they're right.", "quantities": [{"quantity": "migration barrier in the easiest direction, in eV", "methods_and_checks": ["r²SCAN forms and saddles in the DFT code, from a learned potential's search, with the other methods as single points on those structures, scaled to their own lattices. They're at 0 K, with one defect in a small periodic cell. Each migration barrier counts from the lowest state in its own cell, so a boundary that binds the mover can have a higher one than the crystal and still carry more. A migration barrier leaves out the cost of forming the defect. A charged cell has no correction for its images. DD-PBE0 is a dielectric-dependent hybrid, whose share of exact exchange, 0.085, is one over r²SCAN's electronic permittivity of the host. Too few measurements could be compared to pass or fail our migration barriers in semiconductors. The mean error of r²SCAN was 1.39 eV for 5 activation energies of guests in polycrystalline Si, two of them of one guest (51% of their size, with 4 of ours too low). A dopant's measured one includes the cost of forming the defect that carries it, which a migration barrier doesn't. Counted instead from the dopant on its site, as we did only afterwards, As's two values are 30 and 33% too low."], "members": [{"member": "H as an interstitial, at charge +1", "r²SCAN": 0.71, "HSE06": 0.75, "DD-PBE0": 0.68, "PBEsol": 0.55}, {"member": "H as an interstitial, at charge -1", "r²SCAN": 0.24, "HSE06": 0.22, "DD-PBE0": 0.21, "PBEsol": 0.14}, {"member": "H as an interstitial, at charge 0", "note": "For H as an interstitial, at the boundary: in PBEsol, its lowest form has a filled level above the crystal's conduction edge, so the defect's own charge there may not be the cell's. For H as an interstitial, at the boundary: in r²SCAN, HSE06, DD-PBE0 and PBEsol, its highest point along [1-10] has a filled level above the crystal's conduction edge, so the defect's own charge there may not be the cell's. For H as an interstitial, at the boundary: in DD-PBE0, the program doubts its electronic state at its highest point along [1-10].", "r²SCAN": 0.52, "HSE06": 0.54, "DD-PBE0": 0.49, "PBEsol": 0.29}, {"member": "B as an interstitial, or on a site beside an interstitial Si atom, at charge +1", "r²SCAN": 1.27, "HSE06": 1.37, "DD-PBE0": 1.35}, {"member": "B as an interstitial, or on a site beside an interstitial Si atom, at charge 0", "note": "For B as an interstitial, or on a site beside an interstitial Si atom, at the boundary: in DD-PBE0, the program doubts its electronic state at its highest point along [1-10].", "r²SCAN": 1.04, "HSE06": 1.23, "DD-PBE0": 1.08, "PBEsol": 0.93}, {"member": "Al as an interstitial, or on a site beside an interstitial Si atom, at charge +1", "r²SCAN": 0.62, "HSE06": 0.71, "DD-PBE0": 0.68, "PBEsol": 0.67}, {"member": "Ge as an interstitial, or on a site beside an interstitial Si atom, at charge 0", "note": "For Ge as an interstitial, or on a site beside an interstitial Si atom, at the boundary: in r²SCAN, its highest point along [1-10] has a filled level above the crystal's conduction edge, so the defect's own charge there may not be the cell's.", "r²SCAN": 0.37, "DD-PBE0": 0.34, "PBEsol": 0.06}, {"member": "As as an interstitial, or on a site beside an interstitial Si atom, at charge 0", "r²SCAN": 0.69, "HSE06": 0.73, "DD-PBE0": 0.58, "PBEsol": 0.3}]}, {"quantity": "migration barrier in the easiest direction less the perfect crystal's, in eV", "methods_and_checks": ["r²SCAN forms and saddles in the DFT code, from a learned potential's search, with the other methods as single points on those structures, scaled to their own lattices. They're at 0 K, with one defect in a small periodic cell. Each migration barrier counts from the lowest state in its own cell, so a boundary that binds the mover can have a higher one than the crystal and still carry more. A migration barrier leaves out the cost of forming the defect. A charged cell has no correction for its images. DD-PBE0 is a dielectric-dependent hybrid, whose share of exact exchange, 0.085, is one over r²SCAN's electronic permittivity of the host. Too few measurements could be compared to pass or fail our migration barriers in semiconductors. The mean error of r²SCAN was 1.39 eV for 5 activation energies of guests in polycrystalline Si, two of them of one guest (51% of their size, with 4 of ours too low). A dopant's measured one includes the cost of forming the defect that carries it, which a migration barrier doesn't. Counted instead from the dopant on its site, as we did only afterwards, As's two values are 30 and 33% too low."], "members": [{"member": "H as an interstitial, at charge +1", "r²SCAN": 0.23, "HSE06": 0.25, "DD-PBE0": 0.23, "PBEsol": 0.24}, {"member": "H as an interstitial, at charge -1", "r²SCAN": -0.18, "HSE06": -0.24, "DD-PBE0": -0.21, "PBEsol": -0.21}, {"member": "H as an interstitial, at charge 0", "note": "For H as an interstitial, at the boundary: in PBEsol, its lowest form has a filled level above the crystal's conduction edge, so the defect's own charge there may not be the cell's. For H as an interstitial, at the boundary: in r²SCAN, HSE06, DD-PBE0 and PBEsol, its highest point along [1-10] has a filled level above the crystal's conduction edge, so the defect's own charge there may not be the cell's. For H as an interstitial, at the boundary: in DD-PBE0, the program doubts its electronic state at its highest point along [1-10]. For H as an interstitial, in the perfect crystal: in PBEsol, its lowest form has a filled level above the crystal's conduction edge, so the defect's own charge there may not be the cell's. For H as an interstitial, in the perfect crystal: in r²SCAN and PBEsol, its highest point in any direction has a filled level above the crystal's conduction edge, so the defect's own charge there may not be the cell's.", "r²SCAN": 0.13, "HSE06": 0.14, "DD-PBE0": 0.1, "PBEsol": 0.06}, {"member": "B as an interstitial, or on a site beside an interstitial Si atom, at charge +1", "r²SCAN": 0.54, "HSE06": 0.61, "DD-PBE0": 0.53}, {"member": "B as an interstitial, or on a site beside an interstitial Si atom, at charge 0", "note": "For B as an interstitial, or on a site beside an interstitial Si atom, at the boundary: in DD-PBE0, the program doubts its electronic state at its highest point along [1-10]. For B as an interstitial, or on a site beside an interstitial Si atom, in the perfect crystal: in r²SCAN, HSE06, DD-PBE0 and PBEsol, its lowest form has a filled level above the crystal's conduction edge, so the defect's own charge there may not be the cell's. For B as an interstitial, or on a site beside an interstitial Si atom, in the perfect crystal: in DD-PBE0, the program doubts its electronic state at its lowest form.", "r²SCAN": 0.77, "HSE06": 0.91, "DD-PBE0": 0.69, "PBEsol": 0.2}, {"member": "Al as an interstitial, or on a site beside an interstitial Si atom, at charge +1", "note": "For Al as an interstitial, or on a site beside an interstitial Si atom, in the perfect crystal: the final single point at its highest point in any direction is magnetic, which lowers it by 0.11 eV in r²SCAN, and it wasn't relaxed in that state.", "r²SCAN": -0.59, "HSE06": -0.51, "DD-PBE0": -0.52, "PBEsol": -0.5}, {"member": "Ge as an interstitial, or on a site beside an interstitial Si atom, at charge 0", "note": "For Ge as an interstitial, or on a site beside an interstitial Si atom, at the boundary: in r²SCAN, its highest point along [1-10] has a filled level above the crystal's conduction edge, so the defect's own charge there may not be the cell's.", "r²SCAN": -0.08, "HSE06": -0.25, "DD-PBE0": -0.21, "PBEsol": -0.45}, {"member": "As as an interstitial, or on a site beside an interstitial Si atom, at charge 0", "r²SCAN": 0.53, "HSE06": 0.55, "DD-PBE0": 0.38, "PBEsol": 0.06}]}, {"quantity": "segregation energy of the lowest state, in eV (negative where it's bound)", "methods_and_checks": ["r²SCAN forms and saddles in the DFT code, from a learned potential's search, with the other methods as single points on those structures, scaled to their own lattices. They're at 0 K, with one defect in a small periodic cell. Each migration barrier counts from the lowest state in its own cell, so a boundary that binds the mover can have a higher one than the crystal and still carry more. A migration barrier leaves out the cost of forming the defect. A charged cell has no correction for its images. DD-PBE0 is a dielectric-dependent hybrid, whose share of exact exchange, 0.085, is one over r²SCAN's electronic permittivity of the host. Too few measurements could be compared to pass or fail our migration barriers in semiconductors. The mean error of r²SCAN was 1.39 eV for 5 activation energies of guests in polycrystalline Si, two of them of one guest (51% of their size, with 4 of ours too low). A dopant's measured one includes the cost of forming the defect that carries it, which a migration barrier doesn't. Counted instead from the dopant on its site, as we did only afterwards, As's two values are 30 and 33% too low."], "members": [{"member": "H as an interstitial, at charge 0", "note": "For H as an interstitial, at the boundary: in PBEsol, its lowest form has a filled level above the crystal's conduction edge, so the defect's own charge there may not be the cell's. For H as an interstitial, at the boundary: in r²SCAN, HSE06, DD-PBE0 and PBEsol, its highest point along [1-10] has a filled level above the crystal's conduction edge, so the defect's own charge there may not be the cell's. For H as an interstitial, at the boundary: in DD-PBE0, the program doubts its electronic state at its highest point along [1-10]. For H as an interstitial, in the perfect crystal: in PBEsol, its lowest form has a filled level above the crystal's conduction edge, so the defect's own charge there may not be the cell's. For H as an interstitial, in the perfect crystal: in r²SCAN and PBEsol, its highest point in any direction has a filled level above the crystal's conduction edge, so the defect's own charge there may not be the cell's.", "r²SCAN": -0.44, "HSE06": -0.46, "DD-PBE0": -0.42, "PBEsol": -0.32}, {"member": "B as an interstitial, or on a site beside an interstitial Si atom, at charge 0", "note": "For B as an interstitial, or on a site beside an interstitial Si atom, at the boundary: in DD-PBE0, the program doubts its electronic state at its highest point along [1-10]. For B as an interstitial, or on a site beside an interstitial Si atom, in the perfect crystal: in r²SCAN, HSE06, DD-PBE0 and PBEsol, its lowest form has a filled level above the crystal's conduction edge, so the defect's own charge there may not be the cell's. For B as an interstitial, or on a site beside an interstitial Si atom, in the perfect crystal: in DD-PBE0, the program doubts its electronic state at its lowest form.", "r²SCAN": -1.02, "HSE06": -1.09, "DD-PBE0": -0.93, "PBEsol": -0.54}, {"member": "Ge as an interstitial, or on a site beside an interstitial Si atom, at charge 0", "note": "For Ge as an interstitial, or on a site beside an interstitial Si atom, at the boundary: in r²SCAN, its highest point along [1-10] has a filled level above the crystal's conduction edge, so the defect's own charge there may not be the cell's.", "HSE06": -1.57, "DD-PBE0": -1.41, "PBEsol": -1.14}, {"member": "As as an interstitial, or on a site beside an interstitial Si atom, at charge 0", "r²SCAN": -2.0, "HSE06": -1.98, "DD-PBE0": -1.83, "PBEsol": -1.59}]}, {"quantity": "activation energy of that mover's dilute flux in the easiest direction less the perfect crystal's, in eV (with the segregation energy counted)", "methods_and_checks": ["r²SCAN forms and saddles in the DFT code, from a learned potential's search, with the other methods as single points on those structures, scaled to their own lattices. They're at 0 K, with one defect in a small periodic cell. Each migration barrier counts from the lowest state in its own cell, so a boundary that binds the mover can have a higher one than the crystal and still carry more. A migration barrier leaves out the cost of forming the defect. A charged cell has no correction for its images. DD-PBE0 is a dielectric-dependent hybrid, whose share of exact exchange, 0.085, is one over r²SCAN's electronic permittivity of the host. Too few measurements could be compared to pass or fail our migration barriers in semiconductors. The mean error of r²SCAN was 1.39 eV for 5 activation energies of guests in polycrystalline Si, two of them of one guest (51% of their size, with 4 of ours too low). A dopant's measured one includes the cost of forming the defect that carries it, which a migration barrier doesn't. Counted instead from the dopant on its site, as we did only afterwards, As's two values are 30 and 33% too low."], "members": [{"member": "H as an interstitial, at charge 0", "note": "For H as an interstitial, at the boundary: in PBEsol, its lowest form has a filled level above the crystal's conduction edge, so the defect's own charge there may not be the cell's. For H as an interstitial, at the boundary: in r²SCAN, HSE06, DD-PBE0 and PBEsol, its highest point along [1-10] has a filled level above the crystal's conduction edge, so the defect's own charge there may not be the cell's. For H as an interstitial, at the boundary: in DD-PBE0, the program doubts its electronic state at its highest point along [1-10]. For H as an interstitial, in the perfect crystal: in PBEsol, its lowest form has a filled level above the crystal's conduction edge, so the defect's own charge there may not be the cell's. For H as an interstitial, in the perfect crystal: in r²SCAN and PBEsol, its highest point in any direction has a filled level above the crystal's conduction edge, so the defect's own charge there may not be the cell's.", "r²SCAN": -0.31, "HSE06": -0.32, "DD-PBE0": -0.31, "PBEsol": -0.25}, {"member": "B as an interstitial, or on a site beside an interstitial Si atom, at charge 0", "note": "For B as an interstitial, or on a site beside an interstitial Si atom, at the boundary: in DD-PBE0, the program doubts its electronic state at its highest point along [1-10]. For B as an interstitial, or on a site beside an interstitial Si atom, in the perfect crystal: in r²SCAN, HSE06, DD-PBE0 and PBEsol, its lowest form has a filled level above the crystal's conduction edge, so the defect's own charge there may not be the cell's. For B as an interstitial, or on a site beside an interstitial Si atom, in the perfect crystal: in DD-PBE0, the program doubts its electronic state at its lowest form.", "r²SCAN": -0.25, "HSE06": -0.18, "DD-PBE0": -0.24, "PBEsol": -0.34}, {"member": "Ge as an interstitial, or on a site beside an interstitial Si atom, at charge 0", "note": "For Ge as an interstitial, or on a site beside an interstitial Si atom, at the boundary: in r²SCAN, its highest point along [1-10] has a filled level above the crystal's conduction edge, so the defect's own charge there may not be the cell's.", "r²SCAN": -1.65, "HSE06": -1.83, "DD-PBE0": -1.62, "PBEsol": -1.59}, {"member": "As as an interstitial, or on a site beside an interstitial Si atom, at charge 0", "r²SCAN": -1.47, "HSE06": -1.43, "DD-PBE0": -1.45, "PBEsol": -1.53}], "agreement": {"margin": 0.05, "all methods": {"on_each_member's_sign": {"agree": 4, "disagree": 0}, "on_each_pair's_order": {"agree": 5, "disagree": 1}}, "HSE06 against r²SCAN": {"on_each_member's_sign": {"agree": 4, "disagree": 0}, "on_each_pair's_order": {"agree": 6, "disagree": 0}, "mean_difference": -0.02, "mean_absolute_difference_as_percent_of_the_mean_size": 8.2, "mean_absolute_difference_in_changes_between_members_as_percent_of_their_mean_size": 14.9}, "DD-PBE0 against r²SCAN": {"on_each_member's_sign": {"agree": 4, "disagree": 0}, "on_each_pair's_order": {"agree": 6, "disagree": 0}, "mean_difference": 0.015, "mean_absolute_difference_as_percent_of_the_mean_size": 1.6, "mean_absolute_difference_in_changes_between_members_as_percent_of_their_mean_size": 1.9}, "PBEsol against r²SCAN": {"on_each_member's_sign": {"agree": 4, "disagree": 0}, "on_each_pair's_order": {"agree": 5, "disagree": 1}, "mean_difference": -0.0075, "mean_absolute_difference_as_percent_of_the_mean_size": 7.3, "mean_absolute_difference_in_changes_between_members_as_percent_of_their_mean_size": 10.6}}}]}